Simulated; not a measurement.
{"series": "Wet etching by water, helped by H₃PO₄, with 3 further water molecules: Si–OSiH₃, with F or OSiH₃ on the centre", "what_changes": "the number of OSiH₃ groups on the centre", "about": "These values are gathered from the members' own records, and the series may have further members that aren't given here. A pair of members is compared in the methods that have both. The methods disagree on it if two put it in opposite orders, each by more than any stated margin, and it's otherwise too close to tell if one is within that margin. Signs are counted likewise. A percentage is null where the mean size is within the margin. Agreement between methods doesn't show that they're right.", "quantities": [{"quantity": "the free-energy barrier at 25 °C, in kJ/mol, as the largest rise from the separate reactants, their complex or an intermediate", "methods_and_checks": ["Each cluster is a free molecule, whose name gives the bond that breaks after a dash, or as atoms 1 and 2 of its SMILES, and one step's rate isn't a film's etch rate. The functionals' values are def2-TZVPD single points by PySCF 2.15.1, in SMD water unless another continuum is named, on B3LYP-D4's structures, which a learned potential proposed, and with B3LYP-D4's vibrations. Any CCSD(T) is Psi4 1.11's DLPNO, with MP2's correction to the basis limit and ωB97M-V's solvation. The separate reactants are the cluster alone, and the etchant with its waters, each at 1 mol/L but for water, which is pure. Every method's barrier is along the path whose top is the lowest found by ωB97M-V, though it may start from a minimum beside that path, and every method's highest free energy is on that same path, which needn't be the lowest by the other methods. These calculations missed their check against measurements. ωB97M-V's barriers are 13 kJ/mol (17%) off on average for molecules in water, and order 49 of 53 clearly different pairs rightly, but its differences are about as far off as the measured ones are large. Against films' etch rates it's 27 kJ/mol (30%) off for Si, Ge and their compounds, and 44 (54%) too low for metals' oxides. It orders only 24 of 35 clear pairs of films rightly, and wrongly makes nitride faster than silica in dilute HF, and Ge slower than Si in H₂O₂.", "Water's own path also runs in such a bath, so a barrier above water's doesn't mean that this etchant slows the step."], "members": [{"member": "Si(OSiH₃)F₂–OSiH₃", "note": "Associative.", "PBE0-D3(BJ)": 55.8, "r²SCAN-D4": 50.3, "LC-ωPBE-D3(BJ)": 56.4, "ωB97M-V in C-PCM": 59.0}, {"member": "Si(OSiH₃)₂F–OSiH₃", "note": "Associative.", "ωB97M-V": 61.9, "r²SCAN-D4": 59.4, "LC-ωPBE-D3(BJ)": 61.4}, {"member": "Si(OSiH₃)₃–OSiH₃", "note": "Direct.", "ωB97M-V": 99.3, "PBE0-D3(BJ)": 90.5, "r²SCAN-D4": 83.0, "LC-ωPBE-D3(BJ)": 87.7, "ωB97M-V in C-PCM": 106.5}]}, {"quantity": "the path's highest free energy above the separate reactants at 25 °C, in kJ/mol", "methods_and_checks": ["Each cluster is a free molecule, whose name gives the bond that breaks after a dash, or as atoms 1 and 2 of its SMILES, and one step's rate isn't a film's etch rate. The functionals' values are def2-TZVPD single points by PySCF 2.15.1, in SMD water unless another continuum is named, on B3LYP-D4's structures, which a learned potential proposed, and with B3LYP-D4's vibrations. Any CCSD(T) is Psi4 1.11's DLPNO, with MP2's correction to the basis limit and ωB97M-V's solvation. The separate reactants are the cluster alone, and the etchant with its waters, each at 1 mol/L but for water, which is pure. Every method's barrier is along the path whose top is the lowest found by ωB97M-V, though it may start from a minimum beside that path, and every method's highest free energy is on that same path, which needn't be the lowest by the other methods. These calculations missed their check against measurements. ωB97M-V's barriers are 13 kJ/mol (17%) off on average for molecules in water, and order 49 of 53 clearly different pairs rightly, but its differences are about as far off as the measured ones are large. Against films' etch rates it's 27 kJ/mol (30%) off for Si, Ge and their compounds, and 44 (54%) too low for metals' oxides. It orders only 24 of 35 clear pairs of films rightly, and wrongly makes nitride faster than silica in dilute HF, and Ge slower than Si in H₂O₂.", "Water's own path also runs in such a bath, so a barrier above water's doesn't mean that this etchant slows the step."], "members": [{"member": "Si(OSiH₃)F₂–OSiH₃", "PBE0-D3(BJ)": 55.8, "r²SCAN-D4": 50.3, "LC-ωPBE-D3(BJ)": 56.4, "ωB97M-V in C-PCM": 59.0}, {"member": "Si(OSiH₃)₂F–OSiH₃", "ωB97M-V": 61.9, "r²SCAN-D4": 59.4, "LC-ωPBE-D3(BJ)": 61.4}, {"member": "Si(OSiH₃)₃–OSiH₃", "ωB97M-V": 99.3, "PBE0-D3(BJ)": 90.5, "r²SCAN-D4": 83.0, "LC-ωPBE-D3(BJ)": 87.7, "ωB97M-V in C-PCM": 106.5}]}]}